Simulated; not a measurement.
{"series": "Pairs of Sc on a site of Al with a defect on a site of Al in wurtzite AlN, at the charge 0", "what_changes": "the partner", "about": "These values are gathered from the members' own records, and the series may have further members that aren't given here. A pair of members is compared in the methods that have both. The methods disagree on it if two put it in opposite orders, each by more than any stated margin, and it's otherwise too close to tell if one is within that margin. Signs are counted likewise. A percentage is null where the mean size is within the margin. Agreement between methods doesn't show that they're right.", "quantities": [{"quantity": "the relaxation volume, in Å³", "methods_and_checks": ["Plane-wave PAW DFT, from supercells' stresses, with each method on its own lattice. Against measurements, and as a share of their mean size, HSE06 missed the volumes of 12 dopants in Si, Ge, GaAs and diamond by 20% on average, the pressure shifts of 16 levels in Si, Ge, GaAs and InP by 19%, and the traceless dipoles of 6 defects in Si and diamond by 26%, with every clear sign right. Most of those levels' shifts are largely the band's own. No other host was checked, and so no oxide or nitride."], "members": [{"member": "B on a site of Al", "HSE06": -3.5, "DD-r²SCAN": -3.2, "r²SCAN": -3.3}, {"member": "Hf on a site of Al", "HSE06": 16.6, "DD-r²SCAN": 16.7, "r²SCAN": 16.6}, {"member": "Sc on a site of Al", "HSE06": 13.8, "DD-r²SCAN": 14.0, "r²SCAN": 13.9}, {"member": "Si on a site of Al", "HSE06": 5.6, "DD-r²SCAN": 5.7, "r²SCAN": 5.8}, {"member": "Ti on a site of Al", "HSE06": 11.4, "DD-r²SCAN": 11.6, "r²SCAN": 11.4}, {"member": "Y on a site of Al", "HSE06": 19.2, "DD-r²SCAN": 19.3, "r²SCAN": 19.4, "HSEsol": 18.6}, {"member": "Zr on a site of Al", "HSE06": 17.1, "DD-r²SCAN": 17.3, "r²SCAN": 17.4}], "agreement": {"margin": 0.7, "all methods": {"on_each_member's_sign": {"agree": 7, "disagree": 0}, "on_each_pair's_order": {"agree": 20, "disagree": 0, "too_close_to_tell": 1}}, "DD-r²SCAN against HSE06": {"on_each_member's_sign": {"agree": 7, "disagree": 0}, "on_each_pair's_order": {"agree": 20, "disagree": 0, "too_close_to_tell": 1}, "mean_difference": 0.171, "mean_absolute_difference_as_percent_of_the_mean_size": 1.4, "mean_absolute_difference_in_changes_between_members_as_percent_of_their_mean_size": 0.9}, "r²SCAN against HSE06": {"on_each_member's_sign": {"agree": 7, "disagree": 0}, "on_each_pair's_order": {"agree": 20, "disagree": 0, "too_close_to_tell": 1}, "mean_difference": 0.143, "mean_absolute_difference_as_percent_of_the_mean_size": 1.1, "mean_absolute_difference_in_changes_between_members_as_percent_of_their_mean_size": 1.5}}}]}